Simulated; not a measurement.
{"property": "segregation of a dopant, solute or vacancy to a planar fault", "host": "GaN", "host_structure": "zinc-blende", "fault": "intrinsic stacking fault on (1 1 1)", "guest": "Sb on a site of N, neutral", "series": ["Guests on sites of N at the intrinsic stacking fault on (1 1 1) in zinc-blende GaN"], "definition": "A segregation energy is that of the cell with the guest at a site, less that with it at the reference, 10.1 Å from the fault's middle. A negative one means that the fault binds the guest. The record is for this charge alone, which needn't be the stable one.", "method": "r²SCAN, with plane waves and PAW, in a fixed periodic cell of 192 sites, in which the faults lie 21 Å apart and the guest 11.0 Å from its images. The learned potential PET-MAD, which knows no charge, relaxed 24 starts, with the guest or its neighbours pushed off each site. r²SCAN relaxed every atom, from each ideal site, shaken and without symmetry. The plane waves faded out smoothly about a cutoff of 510 eV, with Gaussian smearing of 0.01 eV, and energies are taken to zero width. The k-mesh was 2×2×1, shifted off Γ. The DFT code's search for lower electronic states ran on each final structure, and included magnetic ones. HSE06 and PBEsol repeated the main sites as single points on r²SCAN's structures, at 480 and 480 eV. The structures were scaled by 1.000 for PBEsol, which brings the pure host to that functional's own volume. There is no spin–orbit coupling, and no vibration or temperature. Neighbours are listed out to 2.38 Å, or to 1.22 times the nearest one's distance if that is more.", "known_errors": "No segregation energy has been checked against a measurement. Wider or longer cells moved ten guests' energies by 0.003 eV (3%) on average, and at most by 0.019. A search with about three times the starts, and harder shakes, changed one of 32 cases drawn at random by over 0.01 eV: an interstitial H, by 0.08. None of those guests had a lone pair.", "segregation_energy_on_the_site_nearest_the_fault's_middle_eV": {"r2SCAN": 0.128, "HSE06": 0.155, "PBEsol": 0.097}, "agreement": "The methods agree on the sign. They span 0.058, or 46% of their mean size.", "lowest_site_near_the_fault": {"height_ang": 4.87, "segregation_energy_eV": {"r2SCAN": -0.025, "HSE06": -0.029, "PBEsol": -0.025}}, "sites": [{"height_ang": -0.32, "segregation_energy_eV": {"r2SCAN": 0.128, "HSE06": 0.155, "PBEsol": 0.097}, "r2SCAN": {"without_the_guest": {"stacking": "hexagonal", "neighbours_ang": "4 Ga at 1.947", "bader_charge_e": -1.67}, "neighbours_ang": "4 Ga at 2.369", "move_off_the_site_ang": 0.04, "bader_charge_e": -0.71, "gap_on_a_mesh_that_misses_the_band_edges_eV": 2.29}}, {"height_ang": 2.27, "segregation_energy_eV": {"r2SCAN": 0.025, "HSE06": 0.039, "PBEsol": 0.01}, "r2SCAN": {"without_the_guest": {"stacking": "hexagonal", "neighbours_ang": "4 Ga at 1.946", "bader_charge_e": -1.66}, "neighbours_ang": "3 Ga at 2.365, 1 Ga at 2.382", "move_off_the_site_ang": 0.02, "bader_charge_e": -0.68, "gap_on_a_mesh_that_misses_the_band_edges_eV": 2.24}}, {"height_ang": -2.92, "segregation_energy_eV": {"r2SCAN": 0.074}, "r2SCAN": {"without_the_guest": {"stacking": "cubic", "neighbours_ang": "4 Ga at 1.948", "bader_charge_e": -1.66}, "neighbours_ang": "4 Ga at 2.367", "move_off_the_site_ang": 0.04, "bader_charge_e": -0.69, "gap_on_a_mesh_that_misses_the_band_edges_eV": 2.33}}, {"height_ang": 4.87, "segregation_energy_eV": {"r2SCAN": -0.025, "HSE06": -0.029, "PBEsol": -0.025}, "r2SCAN": {"without_the_guest": {"stacking": "cubic", "neighbours_ang": "4 Ga at 1.948", "bader_charge_e": -1.66}, "neighbours_ang": "3 Ga at 2.364, 1 Ga at 2.379", "move_off_the_site_ang": 0.03, "bader_charge_e": -0.67, "gap_on_a_mesh_that_misses_the_band_edges_eV": 2.22}}, {"height_ang": -8.11, "segregation_energy_eV": {"r2SCAN": 0.001}, "r2SCAN": {"without_the_guest": {"stacking": "cubic", "neighbours_ang": "4 Ga at 1.948", "bader_charge_e": -1.66}, "neighbours_ang": "3 Ga at 2.363, 1 Ga at 2.371", "move_off_the_site_ang": 0.01, "bader_charge_e": -0.67, "gap_on_a_mesh_that_misses_the_band_edges_eV": 2.28}}, {"height_ang": 10.06, "role": "the reference", "stands_at_eV": 0.0, "r2SCAN": {"without_the_guest": {"stacking": "cubic", "neighbours_ang": "4 Ga at 1.948", "bader_charge_e": -1.66}, "neighbours_ang": "3 Ga at 2.363, 1 Ga at 2.371", "move_off_the_site_ang": 0.01, "bader_charge_e": -0.67, "gap_on_a_mesh_that_misses_the_band_edges_eV": 2.26}}], "change_in_the_fault's_energy_for_each_percent_of_those_sites_mJ_per_m2": {"about": "It's an estimate for dilute guests spread at random, with no segregation. One part sums the energies on the 4 atomic planes of N nearest the fault, and is uncertain by about 0.4, from the reference alone. The other is from the fault's own stress, as each per cent changes the lattice by +0.359%, taken as alike along all axes.", "r2SCAN": 2.9, "its_parts": {"from_the_sites": 3.7, "from_the_lattice": -0.8}}, "relaxation_volume_at_the_reference_from_the_cell's_pressure_r2SCAN_ang3": 24.5, "clean_fault_r2SCAN": {"energy_mJ_per_m2": -52.3, "expansion_along_the_normal_ang": -0.007, "volume_for_each_site_ang3": 11.38}, "perfect_crystal_r2SCAN": {"space_group": "F-43m (216)", "unstrained_cell_to_which_the_indices_refer": {"a_ang": 4.499, "b_ang": 4.499, "c_ang": 4.499, "alpha": 90.0, "beta": 90.0, "gamma": 90.0}, "bulk_modulus_at_fixed_shape_and_sites_GPa": 196, "unstrained_gap_eV": 2.18}, "structures_r2SCAN": {"about": "The atoms are those nearest the guest, in Å from it, with z along the fault's normal.", "cell_ang": [[9.543, -5.51, 0.0], [0.0, 11.019, 0.0], [0.0, 0.0, 20.771]], "at_a_height_of_-0.32_ang": ["Sb 0.000 0.000 0.000", "Ga 1.919 1.108 0.837", "Ga -1.919 1.108 0.837", "Ga 0.000 0.000 -2.369", "Ga 0.000 -2.216 0.837", "Ga 0.000 0.000 3.247", "N 1.668 2.853 0.040", "N 3.304 0.018 0.040", "N -1.636 -2.871 0.040", "N 1.636 -2.871 0.040", "N -3.305 0.018 0.040", "N -1.668 2.852 0.040", "N 1.656 0.956 -2.703", "N 0.000 -1.912 -2.703", "N -1.656 0.956 -2.703", "N 1.657 0.957 2.749", "N 0.000 -1.914 2.749", "N -1.657 0.957 2.749"], "at_the_reference": ["Sb 0.000 0.000 0.000", "Ga -1.924 -1.111 0.808", "Ga 0.000 2.221 0.808", "Ga 1.924 -1.111 0.807", "Ga 0.000 0.000 -2.371", "N 1.645 2.868 0.013", "N 3.306 -0.010 0.013", "N -1.661 -2.858 0.012", "N 1.661 -2.858 0.012", "N -3.306 -0.010 0.013", "N -1.645 2.868 0.013", "N 1.656 0.956 -2.711", "N 0.000 -1.912 -2.711", "N -1.656 0.956 -2.711", "N 0.000 1.920 2.730", "N 1.663 -0.960 2.730", "N -1.663 -0.960 2.730"]}, "run_times": ["r²SCAN relaxation of the perfect crystal, in the DFT code (2 atoms): 8 s on 8 vCPUs (AMD EPYC).", "r²SCAN relaxation of a fault, with single points of it and of the perfect crystal, in the DFT code (16 atoms): 32 s on 16 vCPUs (AMD EPYC).", "a search of a guest's sites and forms on the learned potential PET-MAD (192 atoms): 254 s on 16 vCPUs (AMD EPYC).", "r²SCAN runs of the wide cell without a guest, in the DFT code, 2 runs (192 atoms): 29 to 72 s each on 16 vCPUs (AMD EPYC, Intel Xeon).", "r²SCAN relaxation and single point of a guest at one site, in the DFT code, 6 runs (192 atoms): 212 to 386 s each on 16 vCPUs (AMD EPYC, Intel Xeon).", "HSE06 single points on r²SCAN's structures, in the DFT code (192 atoms): 68 s on one H100.", "PBEsol search for the perfect crystal's volume, in the DFT code (2 atoms): 4 s on 8 vCPUs (AMD EPYC).", "PBEsol single points on r²SCAN's structures, in the DFT code, 4 runs (192 atoms): 207 to 273 s each on 16 vCPUs (AMD EPYC 9755, Intel Xeon)."]}